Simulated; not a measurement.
{"formula": "Pt5GaBi", "space_group": "P4/mmm", "property": "orbital make-up of the electronic states", "method": {"name": "r²SCAN, with Löwdin's projections of the states", "program": "our DFT code", "known_error": "In our tests on 61 crystals, our DFT code and VASP agreed within 0.05 eV on a centre and 1 point on a share nine times in ten, but another choice of orbitals often changes a share by 10 to 60% of itself, and typically moves a centre by 0.1 eV, or by 0.3 for an early metal's d and 0.7 for a metal's p."}, "notes": ["Our DFT code projects the states on free atoms' orbitals, made orthogonal by Löwdin's method, and our own script averages over energy, so counts and shares are approximate.", "A shell's centre is the mean energy of the middle 80% of its filled states, over all its element's atoms, and its marks are the means around their 10% and 90% points. Its count includes its share of the bonds, so a formally empty shell has one too.", "Energies are from the Fermi level, and states are counted down to −12 eV, or −17 for Ga 4s, Ga 4p, Bi 6s and Bi 6p. A shell may have gaps between its marks, so its centre is a mean and needn't be a level. Weight in a distant band can pull a mark far out, and the centre too.", "Densities of states are of both spins, and are converged to about 5%, except beside narrow peaks and in dips. Those at the Fermi level are averaged over about 0.1 eV, so beside a steep edge they take in its tail.", "The rest of the states lies in shells that aren't named, such as most elements' outer s, or in no orbital, as between the atoms. Most metals' empty p shells aren't projected on, so their neighbours' counts and shares take in part of that weight.", "These states are calculated without spin–orbit coupling, which would split Bi 6p and Pt 5d."], "values": {"filled_shells": {"Pt 5d": {"electrons_per_atom": 9.0, "centre_eV": -3.43, "lower_mark_eV": -5.9, "upper_mark_eV": -1.3}, "Ga 4s": {"electrons_per_atom": 1.2, "centre_eV": -7.66, "lower_mark_eV": -9.8, "upper_mark_eV": -1.3}, "Ga 4p": {"electrons_per_atom": 2.2, "centre_eV": -5.15, "lower_mark_eV": -7.7, "upper_mark_eV": -1.7}, "Bi 6s": {"electrons_per_atom": 1.7, "centre_eV": -11.91, "lower_mark_eV": -12.8, "upper_mark_eV": -5.6}, "Bi 6p": {"electrons_per_atom": 3.2, "centre_eV": -4.24, "lower_mark_eV": -7.0, "upper_mark_eV": -1.1}}, "states_at_the_fermi_level_per_eV_per_atom": 0.31, "mean_states_per_eV_per_atom_in_ranges_from_the_fermi_level": {"−1.5 to 0 eV": 0.68, "−0.3 to 0 eV": 0.31, "0 to 0.3 eV": 0.42, "0 to 1.5 eV": 0.44}, "shares_at_the_fermi_level_percent": {"Pt 5d": 73, "Ga 4p": 7, "Bi 6s": 5, "Bi 6p": 3, "Ga 4s": 1, "the rest": 11}, "states_at_the_fermi_level_per_eV_per_atom_of_its_element": {"Pt 5d": 0.32, "Ga 4s": 0.016, "Ga 4p": 0.16, "Bi 6s": 0.11, "Bi 6p": 0.071}}, "structure": {"cell": {"a": 3.969, "c": 7.758}, "sites": [["Pt", "1a", 0, 0, 0], ["Pt", "4i", 0, 0.5, 0.2437], ["Ga", "1c", 0.5, 0.5, 0], ["Bi", "1b", 0, 0, 0.5]], "relaxed_in": "r²SCAN", "starting_structure": "a guess, made by putting other elements into another crystal's structure, and relaxing or resizing it with learned potentials"}, "ground_state": {"method": "r²SCAN", "program": "our DFT code", "energy_above_hull_meV_per_atom": 84, "magnetic_order": "none"}, "notes_on_the_results": {"notes": ["Within 1.5 eV of the Fermi level the density of states, per eV and atom and averaged over about 0.1 eV, is highest (1.09) at −1.45 eV. Within 1.5 eV of the Fermi level it is lowest (0.28) at −0.05 eV."]}, "run_times": {"this_property": ["Our DFT code, r²SCAN single point with density of states (7 atoms, 405 k-points, 2,601-point k-mesh for the density of states): 75 s on 4 vCPUs (Intel Xeon)."]}}